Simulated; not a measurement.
{"material": "R-3m YOF(0001) on P-1 Bi₄O₇(010)", "family": "junctions of semiconductors and insulators", "design": {"substrate": "Bi4O7", "film": "YOF", "fit": 1}, "method": "One abrupt interface between two stoichiometric slabs in vacuum, at 0 K, with the film strained to the substrate. Indices are on the axes of each space group's standard setting. Each crystal was relaxed beforehand in r²SCAN+rVV10 in VASP. The learned potential PET-MAD ranked its faces and endings, and with D3 chose the arrangement, and but for magnetic metals and some other magnets set the film's thinning and inner displacements and each slab's far face, which DFT holds as they are. r²SCAN+rVV10 in our DFT code (PAW, 480 eV, dipole correction) relaxed up to 6 Å on each side of the interface, and the same atoms of each slab alone, for up to three pairs of endings. The values are those of the pair with the highest work of separation less the cost of its two cuts, which is the potential's less what the bare slabs gain in DFT. Band edges are those of the unstrained bulk crystals in HSE06, plus any spin–orbit shift from r²SCAN in VASP, lined up by the atoms' potentials in each slab's middle, and followed to the interface along any field there.", "check_against_measurements": {"summary": "The valence offsets were compared with published measurements on 103 pairs, whatever face was measured, and the conduction offsets on 40, many of them derived from measured gaps. They were 0.91 and 0.93 eV off (root mean square). Half of the valence offsets were within 0.38 eV, but 19 missed by over 1 eV, and the worst by 3.9 eV. Sorted afterwards, those with a face that is said to be made neutral by a partly filled plane, or with a warning of a field, did no better than predicting no change, and those with a gap of over 6 eV were about 1.2 eV off. The work and the dipole are unchecked. About a fifth of the library was added after this comparison: most of its magnets, ordered alloys and semimetals, every crystal of over 24 atoms, and those with Pr, Nd or a noble gas.", "properties": {"valence offset": {"bar": "missed, with a mean error in a change of 0.92 eV, against a bar of 0.35 and 1.76 for predicting no change", "least_change_taken_as_resolved": "0.95 eV"}, "conduction offset": {"bar": "missed, with a mean error in a change of 0.70 eV, against a bar of 0.35 and 1.42 for predicting no change", "least_change_taken_as_resolved": "0.95 eV"}}}, "known_limit": "Our DFT code often warns that a k-mesh, which is shifted off Γ, lacks the crystal's symmetry. For 107 bulk crystals with that warning, the HSE06 gaps were within 0.1 eV of VASP's. Its effect on the slabs is untested.", "warnings": ["Nothing tests how far the two crystals would react in time, or whether this interface could be grown. Other faces, endings or oxygen contents can give very different values."], "caution": "Some of these results are doubtful; see the notes after them.", "substrate": {"formula": "Bi4O7", "space_group": "P-1", "lattice_lengths_A": [6.724, 6.945, 7.801], "face": "(010)", "cells_in_the_ending": 1, "outer_planes_before_relaxing": "Bi₂, O₂ at 1.0 Å, O₂ at 1.3 Å, O₃ at 2.9 Å (the cut goes through a plane of Bi₄, and leaves it partly filled, with Bi₂)", "on_the_relaxed_bare_face": "each element's outermost atom lies at a depth of 0.0 Å for Bi and 0.7 Å for O", "hse06_gap_eV": 2.09, "r2scan_rvv10_gap_without_spin_orbit_coupling_eV": 1.45, "spin_orbit_coupling_included": true, "bare_ionisation_energy_eV": 4.87, "bare_electron_affinity_eV": 2.77}, "film": {"formula": "YOF", "space_group": "R-3m", "lattice_lengths_A": [3.786, 3.786, 18.832], "face": "(0001)", "cells_in_the_ending": 1, "outer_planes_before_relaxing": "F, Y at 1.0 Å, O at 1.6 Å", "on_the_relaxed_bare_face": "each element's outermost atom lies at a depth of 0.0 Å for F, 1.0 Å for Y and 1.5 Å for O", "note": "The lattice lengths are the unstrained crystal's, and the bare levels the strained film's.", "hse06_gap_eV": 6.66, "r2scan_rvv10_gap_without_spin_orbit_coupling_eV": 5.47, "spin_orbit_coupling_included": true, "bare_ionisation_energy_eV": 7.41, "bare_electron_affinity_eV": 0.75}, "fit": "4 cells of YOF(0001) on 1 of Bi₄O₇(010), with [10-10] along [100], in 52.4 Å² and 160 atoms; the film is strained by +3.8% and +1.8% in the plane and −2.4% along its normal", "values": {"valence_offset_eV": -2.41, "conduction_offset_eV": 2.16, "work_of_separation_J_per_m2": 0.29, "shortest_distance_across_A": 2.98, "interface_dipole_eV": 0.14, "alignment": "straddling (type I), with the lower conduction edge in Bi₄O₇ and the higher valence edge in Bi₄O₇"}, "standard_errors": {}, "definitions": {"valence_offset_eV": "The film's valence edge less the substrate's.", "conduction_offset_eV": "The film's conduction edge less the substrate's.", "work_of_separation_J_per_m2": "The energy to part the interface into two relaxed slabs, with the film still strained.", "shortest_distance_across_A": "The shortest distance between an atom of the substrate and one of the film.", "interface_dipole_eV": "How far joining raises the film's levels against the substrate's, from where a common vacuum level puts them."}, "search": ["the learned potential PET-MAD, with D3's dispersion, relaxed 32 placings of 2 pairs of endings, and has a work of separation of 0.38 J/m² for this one", "Bi₄O₇ ends, before relaxing and in one cell of its face, in Bi₂, O₂ at 1.0 Å, O₂ at 1.3 Å, O₃ at 2.9 Å (the cut goes through a plane of Bi₄, and leaves it partly filled, with Bi₂)", "YOF ends, before relaxing and in one cell of its face, in F, Y at 1.0 Å, O at 1.6 Å"], "other_endings": ["in the same DFT with Bi₄O₇ ending in another arrangement of the same planes, which ranks 0.05 J/m² behind: valence offset −2.49 eV, conduction offset +2.08 eV, dipole +0.05 eV and work of separation 0.30 J/m², with a bare ionisation energy of 4.88 eV for Bi₄O₇ and F–Bi nearest across (its joined cell's furthest atom, of Bi, moved 0.52 Å)"], "bonding": "shortest distance across 2.98 Å (F–Bi, the film's atom first); contacts within 1.17 times their covalent radii and 0.7 Å of both atoms' shortest: none", "structure": {"cell_A": [[6.724, 0.0, 0.0], [-0.148, 7.8, 0.0], [0.0, 0.0, 57.6]], "symbols": "Bi Bi O O O O O O O Bi Bi Bi Bi O O O O O O O Bi Bi Bi Bi O O O O O O O Bi Bi Bi Bi O O O O O O O Bi Bi Bi Bi O O O O O O O Bi Bi Bi Bi O O O O O O O Bi Bi Bi Bi O O O O O O O Bi Bi Bi Bi O O O O O O O Bi Bi F Y O O Y F F Y O O Y F F Y O O Y F F Y O O Y F F Y O O Y F F Y O O Y F F Y O O Y F F Y O O Y F F Y O O Y F F Y O O Y F F Y O O Y F F Y O O Y F", "substrate_atoms": 88, "positions_from_the_learned_potential_A": [[3.32, 3.52, 6.52], [0.04, 1.35, 6.9], [1.37, 3.04, 7.17], [1.21, 7.69, 7.37], [3.96, 5.08, 7.66], [4.37, 2.1, 7.6], [3.71, 7.49, 9.26], [6.42, 1.31, 9.05], [6.41, 5.8, 9.38], [0.86, 3.66, 9.6], [4.4, 1.65, 9.7], [4.39, 5.55, 9.66], [1.26, 7.46, 9.53], [2.35, 5.23, 10.03], [2.4, 1.99, 10.06], [5.04, 3.59, 10.23], [4.74, 1.33, 11.73], [4.57, 5.9, 11.73], [0.74, 3.42, 11.8], [0.77, 0.0, 12.06], [1.92, 5.63, 12.75], [5.54, 3.61, 12.79], [1.9, 1.75, 12.95], [5.37, 7.53, 12.98], [-0.06, 5.36, 13.68], [6.68, 1.96, 13.9], [2.71, 7.23, 14.02], [2.71, 4.07, 14.03], [2.37, 1.75, 15.51], [4.98, 3.38, 15.62], [5.03, 0.18, 15.8], [6.13, 5.58, 16.05], [2.94, 3.7, 16.1], [2.87, 7.6, 16.1], [6.48, 1.82, 16.14], [0.86, 7.23, 16.39], [0.91, 4.03, 16.57], [3.52, 5.65, 16.68], [3.17, 3.34, 18.16], [3.17, 0.18, 18.17], [5.94, 5.45, 18.29], [5.95, 2.05, 18.51], [0.37, 7.68, 19.21], [3.99, 5.66, 19.25], [0.35, 3.8, 19.4], [3.97, 1.78, 19.44], [5.12, 7.41, 20.13], [5.13, 4.0, 20.35], [1.32, 1.47, 20.48], [1.17, 6.12, 20.49], [0.82, 3.8, 21.97], [3.43, 5.43, 22.08], [3.48, 2.23, 22.26], [4.58, 7.63, 22.5], [1.4, 5.75, 22.55], [1.47, 1.85, 22.55], [4.94, 3.87, 22.6], [6.19, 1.48, 22.84], [6.09, 6.07, 23.02], [1.98, 7.7, 23.13], [1.63, 5.38, 24.61], [1.63, 2.23, 24.62], [4.39, 7.5, 24.75], [4.4, 4.1, 24.96], [5.7, 1.92, 25.66], [2.45, 7.71, 25.7], [5.53, 5.85, 25.85], [2.43, 3.83, 25.89], [3.7, 1.67, 26.57], [3.6, 6.03, 26.82], [6.51, 3.55, 26.9], [6.46, 0.32, 26.9], [6.03, 5.86, 28.39], [1.94, 7.46, 28.57], [1.99, 4.21, 28.63], [3.08, 1.98, 29.16], [-0.06, 7.79, 28.93], [-0.06, 3.89, 28.98], [3.48, 5.78, 29.03], [4.64, 3.63, 29.21], [4.78, 0.33, 29.57], [0.63, 1.95, 29.35], [0.01, 7.39, 31.01], [0.31, 4.36, 30.97], [3.16, 1.74, 31.31], [3.01, 6.33, 31.4], [4.47, 0.24, 31.73], [1.04, 5.92, 32.07], [6.63, 3.93, 51.08], [5.47, 5.9, 50.07], [0.99, 5.89, 49.54], [5.47, 5.91, 47.86], [4.46, 0.05, 47.33], [6.62, 3.96, 46.32], [4.38, 3.97, 44.95], [6.62, 3.97, 43.95], [5.47, 5.91, 43.43], [6.62, 3.97, 41.71], [5.46, 5.91, 41.19], [0.98, 5.91, 40.19], [5.46, 5.92, 38.78], [4.44, 0.1, 37.8], [6.62, 3.97, 37.26], [4.39, 4.0, 35.57], [6.61, 3.96, 35.06], [5.46, 5.99, 34.01], [6.71, 0.03, 51.08], [5.54, 2.0, 50.07], [1.06, 1.99, 49.54], [5.54, 2.01, 47.86], [4.39, 3.95, 47.33], [6.7, 0.06, 46.32], [4.45, 0.07, 44.95], [6.69, 0.07, 43.95], [5.54, 2.01, 43.43], [6.7, 0.07, 41.71], [5.54, 2.01, 41.19], [1.06, 2.01, 40.19], [5.53, 2.03, 38.79], [4.38, 3.98, 37.81], [6.69, 0.08, 37.28], [4.45, 0.09, 35.58], [6.69, 0.1, 35.1], [5.52, 2.03, 34.04], [3.31, 1.98, 51.08], [2.14, 3.95, 50.07], [4.39, 3.94, 49.54], [2.14, 3.96, 47.86], [0.99, 5.9, 47.33], [3.3, 2.01, 46.32], [1.06, 2.02, 44.95], [3.3, 2.02, 43.95], [2.14, 3.96, 43.43], [3.3, 2.02, 41.71], [2.14, 3.96, 41.19], [4.38, 3.96, 40.19], [2.14, 3.98, 38.79], [0.97, 5.93, 37.8], [3.29, 2.04, 37.25], [1.05, 2.04, 35.58], [3.28, 2.06, 35.02], [2.12, 4.02, 34.07], [3.23, 5.88, 51.08], [2.22, 0.05, 50.07], [4.46, 0.04, 49.54], [2.22, 0.06, 47.86], [1.06, 2.0, 47.33], [3.22, 5.91, 46.32], [0.98, 5.92, 44.95], [3.22, 5.92, 43.95], [2.21, 0.06, 43.43], [3.22, 5.92, 41.71], [2.21, 0.06, 41.19], [4.46, 0.06, 40.19], [2.21, 0.08, 38.78], [1.06, 2.04, 37.81], [3.22, 5.92, 37.27], [0.97, 5.95, 35.58], [3.24, 5.93, 35.08], [2.23, 0.09, 34.02]], "relaxed_positions_A": [[3.32, 3.52, 6.52], [0.04, 1.35, 6.9], [1.37, 3.04, 7.17], [1.21, 7.69, 7.37], [3.96, 5.08, 7.66], [4.37, 2.1, 7.6], [3.71, 7.49, 9.26], [6.42, 1.31, 9.05], [6.41, 5.8, 9.38], [0.86, 3.66, 9.6], [4.4, 1.65, 9.7], [4.39, 5.55, 9.66], [1.26, 7.46, 9.53], [2.35, 5.23, 10.03], [2.4, 1.99, 10.06], [5.04, 3.59, 10.23], [4.74, 1.33, 11.73], [4.57, 5.9, 11.73], [0.74, 3.42, 11.8], [0.77, 0.0, 12.06], [1.92, 5.63, 12.75], [5.54, 3.61, 12.79], [1.9, 1.75, 12.95], [5.37, 7.53, 12.98], [-0.06, 5.36, 13.68], [6.68, 1.96, 13.9], [2.71, 7.23, 14.02], [2.71, 4.07, 14.03], [2.37, 1.75, 15.51], [4.98, 3.38, 15.62], [5.03, 0.18, 15.8], [6.13, 5.58, 16.05], [2.94, 3.7, 16.1], [2.87, 7.6, 16.1], [6.48, 1.82, 16.14], [0.86, 7.23, 16.39], [0.91, 4.03, 16.57], [3.52, 5.65, 16.68], [3.17, 3.34, 18.16], [3.17, 0.18, 18.17], [5.94, 5.45, 18.29], [5.95, 2.05, 18.51], [0.37, 7.68, 19.21], [3.99, 5.66, 19.25], [0.35, 3.8, 19.4], [3.97, 1.78, 19.44], [5.12, 7.41, 20.13], [5.13, 4.0, 20.35], [1.32, 1.47, 20.48], [1.17, 6.12, 20.49], [0.82, 3.8, 21.97], [3.43, 5.43, 22.08], [3.48, 2.23, 22.26], [4.58, 7.63, 22.5], [1.4, 5.75, 22.55], [1.47, 1.85, 22.55], [4.94, 3.87, 22.6], [6.19, 1.48, 22.84], [6.09, 6.07, 23.02], [1.98, 7.7, 23.13], [1.63, 5.38, 24.61], [1.63, 2.23, 24.62], [4.39, 7.5, 24.75], [4.4, 4.1, 24.96], [5.7, 1.92, 25.66], [2.45, 7.71, 25.7], [5.53, 5.85, 25.85], [2.43, 3.83, 25.89], [3.71, 1.65, 26.59], [3.61, 6.04, 26.85], [6.52, 3.55, 26.89], [6.49, 0.33, 26.9], [6.04, 5.86, 28.39], [1.95, 7.44, 28.6], [1.99, 4.21, 28.63], [3.08, 1.99, 29.17], [-0.05, 7.8, 28.93], [-0.06, 3.89, 28.96], [3.48, 5.77, 29.02], [4.64, 3.62, 29.19], [4.8, 0.34, 29.58], [0.62, 1.95, 29.37], [0.04, 7.4, 31.0], [0.32, 4.37, 30.95], [3.19, 1.77, 31.34], [3.04, 6.34, 31.56], [4.5, 0.26, 31.73], [1.03, 5.93, 32.06], [6.63, 3.95, 51.03], [5.46, 5.93, 50.03], [0.98, 5.92, 49.49], [5.46, 5.94, 47.82], [4.46, 0.07, 47.29], [6.62, 3.99, 46.27], [4.38, 3.99, 44.91], [6.62, 3.99, 43.9], [5.46, 5.93, 43.38], [6.62, 3.99, 41.67], [5.46, 5.94, 41.15], [0.98, 5.94, 40.14], [5.46, 5.96, 38.77], [4.43, 0.13, 37.76], [6.61, 4.01, 37.24], [4.38, 4.04, 35.56], [6.6, 4.0, 35.04], [5.44, 6.01, 34.03], [6.7, 0.05, 51.03], [5.54, 2.03, 50.03], [1.06, 2.02, 49.49], [5.54, 2.04, 47.82], [4.38, 3.97, 47.29], [6.69, 0.09, 46.27], [4.45, 0.09, 44.91], [6.69, 0.09, 43.9], [5.53, 2.03, 43.38], [6.69, 0.09, 41.67], [5.53, 2.04, 41.15], [1.05, 2.04, 40.14], [5.52, 2.06, 38.77], [4.37, 4.02, 37.77], [6.68, 0.12, 37.25], [4.44, 0.13, 35.55], [6.68, 0.14, 35.06], [5.51, 2.09, 34.05], [3.3, 2.0, 51.03], [2.14, 3.98, 50.03], [4.38, 3.97, 49.49], [2.14, 3.99, 47.82], [0.98, 5.92, 47.29], [3.29, 2.04, 46.27], [1.05, 2.04, 44.91], [3.29, 2.04, 43.9], [2.14, 3.98, 43.38], [3.29, 2.04, 41.67], [2.13, 3.99, 41.15], [4.38, 3.99, 40.14], [2.13, 4.01, 38.77], [0.97, 5.97, 37.77], [3.28, 2.07, 37.22], [1.03, 2.08, 35.57], [3.27, 2.1, 34.99], [2.12, 4.04, 34.08], [3.23, 5.9, 51.03], [2.21, 0.08, 50.03], [4.46, 0.07, 49.49], [2.21, 0.09, 47.82], [1.06, 2.02, 47.29], [3.22, 5.94, 46.27], [0.98, 5.94, 44.91], [3.22, 5.94, 43.9], [2.21, 0.08, 43.38], [3.22, 5.94, 41.67], [2.21, 0.09, 41.15], [4.45, 0.09, 40.14], [2.21, 0.11, 38.77], [1.05, 2.07, 37.77], [3.21, 5.96, 37.24], [0.96, 5.99, 35.56], [3.23, 5.96, 35.03], [2.2, 0.15, 34.05]], "largest_force_eV_per_A": 0.032}, "notes_on_the_results": {"warnings": ["Bi₄O₇'s bare levels, and so the dipole, are those of its partly filled plane, and may be far from a real surface's. So may the line-up, where the crystals hardly bond."]}, "run_times": ["structure search with the learned potential PET-MAD and D3 (160 atoms): 352 s on 16 vCPUs (Intel Xeon).", "r²SCAN+rVV10 potentials and edges of a bulk crystal in our DFT code, 2 runs (6 to 22 atoms): 9 to 11 s each on 16 vCPUs (AMD EPYC).", "HSE06 band edges of a bulk crystal in our DFT code (22 atoms): 31 s on 60 vCPUs (AMD EPYC).", "HSE06 band edges of a bulk crystal in our DFT code (6 atoms): 9 s on 16 vCPUs (AMD EPYC).", "r²SCAN+rVV10 relaxation of a slab in our DFT code, 5 runs (72 to 160 atoms): 47 to 684 s each on 16 vCPUs (AMD EPYC, Intel Xeon).", "r²SCAN+rVV10 single point of a slab in our DFT code, 5 runs (72 to 160 atoms): 56 to 671 s each on 16 vCPUs (AMD EPYC, Intel Xeon)."]}